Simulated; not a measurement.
{"series": "Interstitials at the coherent twin boundary on (1 0 -1 1) in hcp Ru", "what_changes": "the guest", "about": "These values are gathered from the members' own records, and the series may have further members that aren't given here. A pair of members is compared in the methods that have both. The methods disagree on it if two put it in opposite orders, each by more than any stated margin, and it's otherwise too close to tell if one is within that margin. Signs are counted likewise. A percentage is null where the mean size is within the margin. Agreement between methods doesn't show that they're right.", "quantities": [{"quantity": "the segregation energy on the lowest site found in the fault's own layers, in eV", "methods_and_checks": ["Each energy is against a site far from the fault, and is negative where the fault binds the guest. r²SCAN relaxed a member in the DFT code, with plane waves and PAW, and any other functional is a single point on that structure, scaled to its own volume but for HSE06 and TASK. These segregation energies haven't been checked against measurements."], "members": [{"member": "interstitial H", "r2SCAN": -0.058, "PBEsol": -0.063, "RPBE": -0.052}, {"member": "interstitial B", "r2SCAN": -0.476, "PBEsol": -0.503, "RPBE": -0.431}, {"member": "interstitial C", "r2SCAN": -0.414, "PBEsol": -0.42, "RPBE": -0.356}, {"member": "interstitial N", "r2SCAN": -0.642, "PBEsol": -0.662, "RPBE": -0.598}, {"member": "interstitial O", "r2SCAN": -0.812, "PBEsol": -0.835, "RPBE": -0.746}, {"member": "interstitial F", "r2SCAN": -1.297, "PBEsol": -1.333, "RPBE": -1.248}], "agreement": {"margin": 0.01, "all methods": {"on_each_member's_sign": {"agree": 6, "disagree": 0}, "on_each_pair's_order": {"agree": 15, "disagree": 0}}, "PBEsol against r2SCAN": {"on_each_member's_sign": {"agree": 6, "disagree": 0}, "on_each_pair's_order": {"agree": 15, "disagree": 0}, "mean_difference": -0.0195, "mean_absolute_difference_as_percent_of_the_mean_size": 3.2, "mean_absolute_difference_in_changes_between_members_as_percent_of_their_mean_size": 2.9}, "RPBE against r2SCAN": {"on_each_member's_sign": {"agree": 6, "disagree": 0}, "on_each_pair's_order": {"agree": 15, "disagree": 0}, "mean_difference": 0.0447, "mean_absolute_difference_as_percent_of_the_mean_size": 7.2, "mean_absolute_difference_in_changes_between_members_as_percent_of_their_mean_size": 4.6}}}]}